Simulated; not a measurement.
{"material": "P6₃/mmc Ti(10-10) on R-3m RbLaSe₂(10-14)", "family": "metals on semiconductors and insulators", "design": {"substrate": "RbLaSe2", "film": "Ti", "fit": 1}, "method": "One abrupt interface between two stoichiometric slabs in vacuum, at 0 K, with the film strained to the substrate. Indices are on the axes of each space group's standard setting. Each crystal was relaxed beforehand in r²SCAN+rVV10 in VASP. The learned potential PET-MAD ranked its faces and endings, and with D3 chose the arrangement, and but for magnetic metals and some other magnets set the film's thinning and inner displacements and each slab's far face, which DFT holds as they are. r²SCAN+rVV10 in our DFT code (PAW, 480 eV, dipole correction) relaxed up to 6 Å on each side of the interface, and the same atoms of each slab alone, for up to three pairs of endings. The values are those of the pair with the highest work of separation less the cost of its two cuts, which is the potential's less what the bare slabs gain in DFT. Band edges are those of the unstrained bulk crystals in HSE06, plus any spin–orbit shift from r²SCAN in VASP, lined up by the atoms' potentials in each slab's middle, and followed to the interface along any field there.", "check_against_measurements": {"summary": "The barriers were compared with published measurements on 249 pairs, whatever face was measured and with a pair's two barriers related by its measured gap, and were 0.45 eV off for electrons and 0.53 for holes (root mean square), with the largest misses on wide gaps. Their differences between two substrates under one metal beat predicting none, though for electrons only narrowly without the gaps of over 5 eV, but those between two metals on one substrate didn't: they were 0.44 eV off against 0.38, though 70% of those measured at 0.2 eV or more had the right sign. The works were compared with those of 62 pairs, mostly from liquid drops on ceramics or glass and then raised by 28% (the median by which the solid metals' calculated surface energies exceed their liquids' measured surface tensions), and were 0.76 J/m² too high on average, most of all on nitrides, SiC and diamond, and their differences were worse than predicting none (1.04 against 0.54 J/m²). The dipole is unchecked. Where two metals' barriers were calculated to differ by 0.65 eV or more, the measured difference was typically a third of that, so a ranking of metals is the calculation's, and may not hold in real contacts. The 25 electron barriers that were calculated at 0.6 eV or less, with 1.5 eV or more for holes, were 0.5 eV too low on average. About a fifth of the library was added after this comparison: most of its magnets, ordered alloys and semimetals, every crystal of over 24 atoms, and those with Pr, Nd or a noble gas. Eleven electron barriers with those metals, seven of them Cr's, were then 0.77 eV off, or 0.43 without Cr on BN, which was 2.2 eV too low. Three more were stopped unfinished.", "properties": {"electron barrier": {"bar": "missed, with an error in a change of substrate of 0.63 eV, against a bar of 0.40 and 1.31 for predicting no change", "least_change_taken_as_resolved": "0.65 eV"}, "hole barrier": {"bar": "missed, with an error in a change of substrate of 0.80 eV, against a bar of 0.40 and 1.71 for predicting no change", "least_change_taken_as_resolved": "0.8 eV"}}, "failed": {"a barrier's change between two metals on one substrate": "an error of 0.44 eV, against a bar of 0.40 and 0.38 for predicting no change", "work of separation": "an error in a change of 1.04 J/m², against a bar of 0.45 and 0.54 for predicting no change"}}, "known_limit": "Against measurements of liquid metals on crystals with a gap, this method's works of separation did worse than predicting no change. They are those of ideal, clean faces, and can be many times the measured ones, above all on diamond, SiC and nitrides. Our DFT code often warns that a k-mesh, which is shifted off Γ, lacks the crystal's symmetry. For 107 bulk crystals with that warning, the HSE06 gaps were within 0.1 eV of VASP's. Its effect on the slabs is untested.", "warnings": ["Nothing tests how far the two crystals would react in time, or whether this interface could be grown. Other faces, endings or oxygen contents can give very different values."], "substrate": {"formula": "RbLaSe2", "space_group": "R-3m", "lattice_lengths_A": [4.443, 4.443, 23.658], "face": "(10-14)", "cells_in_the_ending": 1, "outer_planes_before_relaxing": "RbLaSe, Se at 0.4 Å", "on_the_relaxed_bare_face": "each element's outermost atom lies at a depth of 0.0 Å for Se, 0.0 Å for Rb and 0.3 Å for La", "hse06_gap_eV": 2.87, "r2scan_rvv10_gap_without_spin_orbit_coupling_eV": 2.58, "spin_orbit_coupling_included": true, "bare_ionisation_energy_eV": 5.04, "bare_electron_affinity_eV": 2.17}, "film": {"formula": "Ti", "space_group": "P6_3/mmc", "lattice_lengths_A": [2.93, 2.93, 4.638], "face": "(10-10)", "cells_in_the_ending": 1, "outer_planes_before_relaxing": "Ti, Ti at 0.8 Å, Ti at 2.5 Å", "note": "The lattice lengths are the unstrained crystal's, and the bare levels the strained film's.", "bare_work_function_eV": 4.0}, "fit": "6 cells of Ti(10-10) on 2 of RbLaSe₂(10-14), with [1-210] along [1-210], in 83.6 Å² and 108 atoms; the film is strained by +1.4% and +1.1% in the plane and −1.1% along its normal", "values": {"electron_barrier_eV": 0.34, "hole_barrier_eV": 2.53, "work_of_separation_J_per_m2": 1.62, "shortest_distance_across_A": 2.51, "interface_dipole_eV": 1.49}, "standard_errors": {}, "definitions": {"electron_barrier_eV": "The substrate's conduction edge less the Fermi level.", "hole_barrier_eV": "The Fermi level less the substrate's valence edge.", "work_of_separation_J_per_m2": "The energy to part the interface into two relaxed slabs, with the film still strained.", "shortest_distance_across_A": "The shortest distance between an atom of the substrate and one of the film.", "interface_dipole_eV": "How far joining raises the film's levels against the substrate's, from where a common vacuum level puts them."}, "search": ["the learned potential PET-MAD, with D3's dispersion, relaxed 32 placings, and has a work of separation of 1.68 J/m² for this one", "RbLaSe₂ ends, before relaxing and in one cell of its face, in RbLaSe, Se at 0.4 Å", "Ti ends, before relaxing and in one cell of its face, in Ti, Ti at 0.8 Å, Ti at 2.5 Å"], "other_endings": [], "bonding": "shortest distance across 2.51 Å (Ti–Se, the film's atom first); contacts within 1.17 times their covalent radii and 0.7 Å of both atoms' shortest: Ti–Se 9.6 per nm² at 2.51–3.11 Å, Ti–La 3.6 per nm² at 3.15–3.66 Å, Ti–Rb 4.8 per nm² at 3.73–4.21 Å", "structure": {"cell_A": [[8.886, 0.0, 0.0], [0.0, 9.408, 0.0], [0.0, 0.0, 43.2]], "symbols": "Se Rb La Se Se Rb La Se Se Rb La Se Se Rb La Se Se Rb La Se Se Rb La Se Se Rb La Se Se Rb La Se Se Rb La Se Se Rb La Se Se Rb La Se Se Rb La Se Ti Ti Ti Ti Ti Ti Ti Ti Ti Ti Ti Ti Ti Ti Ti Ti Ti Ti Ti Ti Ti Ti Ti Ti Ti Ti Ti Ti Ti Ti Ti Ti Ti Ti Ti Ti Ti Ti Ti Ti Ti Ti Ti Ti Ti Ti Ti Ti Ti Ti Ti Ti Ti Ti Ti Ti Ti Ti Ti Ti", "substrate_atoms": 48, "positions_from_the_learned_potential_A": [[4.44, 1.65, 6.91], [2.22, 8.34, 6.98], [2.22, 3.54, 7.29], [4.44, 5.63, 7.29], [2.22, 3.69, 10.19], [4.44, 1.02, 10.29], [4.44, 5.77, 10.28], [2.21, 7.8, 10.48], [4.44, 5.76, 13.32], [2.22, 3.11, 13.52], [2.22, 7.82, 13.52], [4.44, 0.46, 13.71], [2.22, 7.86, 16.55], [4.44, 5.21, 16.74], [4.44, 0.51, 16.74], [2.22, 2.56, 16.94], [4.48, 0.55, 19.77], [2.22, 7.26, 19.82], [2.22, 2.59, 19.93], [4.48, 4.61, 20.21], [2.23, 2.42, 22.96], [8.85, 9.32, 22.98], [0.16, 4.65, 23.28], [2.22, 6.84, 23.07], [0.0, 1.65, 6.91], [6.67, 8.34, 6.98], [6.66, 3.54, 7.29], [8.88, 5.63, 7.29], [6.66, 3.69, 10.19], [8.88, 1.02, 10.29], [8.88, 5.77, 10.28], [6.66, 7.8, 10.48], [8.89, 5.76, 13.32], [6.66, 3.11, 13.52], [6.66, 7.82, 13.52], [8.89, 0.46, 13.71], [6.66, 7.86, 16.55], [8.89, 5.21, 16.74], [8.89, 0.51, 16.74], [6.66, 2.56, 16.94], [8.85, 0.55, 19.77], [6.67, 7.25, 19.97], [6.67, 2.61, 19.88], [8.85, 4.61, 20.2], [6.66, 2.72, 23.71], [4.48, 9.32, 22.98], [4.27, 4.65, 23.28], [6.66, 6.54, 23.81], [3.69, 4.63, 36.29], [2.21, 6.98, 35.54], [2.21, 4.63, 33.94], [0.73, 6.98, 33.17], [3.7, 4.62, 31.46], [2.22, 6.97, 30.65], [2.22, 4.63, 28.95], [0.79, 7.0, 28.18], [3.78, 4.61, 26.52], [2.21, 6.87, 25.59], [3.69, 9.33, 36.29], [2.21, 2.27, 35.54], [2.21, 9.33, 33.94], [0.73, 2.28, 33.17], [3.7, 9.33, 31.46], [2.22, 2.27, 30.65], [2.22, 9.33, 29.08], [0.8, 2.26, 28.16], [3.58, 9.34, 26.65], [2.22, 2.4, 25.54], [6.65, 4.63, 36.29], [5.17, 6.98, 35.54], [5.17, 4.63, 33.94], [3.69, 6.98, 33.17], [6.66, 4.62, 31.46], [5.18, 6.97, 30.65], [5.18, 4.63, 28.91], [3.64, 7.0, 28.18], [6.66, 4.63, 26.01], [5.12, 7.05, 25.84], [6.65, 9.33, 36.29], [5.17, 2.27, 35.54], [5.17, 9.33, 33.94], [3.69, 2.28, 33.17], [6.66, 9.33, 31.46], [5.18, 2.27, 30.65], [5.21, 9.33, 28.93], [3.65, 2.26, 28.16], [6.66, 9.34, 26.65], [5.12, 2.22, 25.79], [0.72, 4.63, 36.29], [8.13, 6.98, 35.54], [8.14, 4.63, 33.94], [6.66, 6.98, 33.17], [0.74, 4.62, 31.46], [8.14, 6.97, 30.65], [8.14, 4.62, 28.91], [6.66, 6.9, 28.09], [0.66, 4.62, 26.52], [8.2, 7.05, 25.85], [0.72, 9.33, 36.29], [8.13, 2.27, 35.54], [8.14, 9.33, 33.94], [6.66, 2.28, 33.17], [0.74, 9.33, 31.46], [8.14, 2.27, 30.65], [8.12, 9.33, 28.93], [6.66, 2.37, 28.05], [0.86, 9.34, 26.65], [8.2, 2.22, 25.8]], "relaxed_positions_A": [[4.44, 1.65, 6.91], [2.22, 8.34, 6.98], [2.22, 3.54, 7.29], [4.44, 5.63, 7.29], [2.22, 3.69, 10.19], [4.44, 1.02, 10.29], [4.44, 5.77, 10.28], [2.21, 7.8, 10.48], [4.44, 5.76, 13.32], [2.22, 3.11, 13.52], [2.22, 7.82, 13.52], [4.44, 0.46, 13.71], [2.22, 7.86, 16.55], [4.44, 5.21, 16.74], [4.44, 0.51, 16.74], [2.22, 2.56, 16.94], [4.49, 0.55, 19.73], [2.22, 7.26, 19.84], [2.22, 2.59, 19.97], [4.46, 4.61, 20.22], [2.22, 2.35, 22.94], [8.78, 9.32, 22.98], [0.24, 4.63, 23.35], [2.22, 6.91, 23.08], [0.0, 1.65, 6.91], [6.67, 8.34, 6.98], [6.66, 3.54, 7.29], [8.88, 5.63, 7.29], [6.66, 3.69, 10.19], [8.88, 1.02, 10.29], [8.88, 5.77, 10.28], [6.66, 7.8, 10.48], [8.89, 5.76, 13.32], [6.66, 3.11, 13.52], [6.66, 7.82, 13.52], [8.89, 0.46, 13.71], [6.66, 7.86, 16.55], [8.89, 5.21, 16.74], [8.89, 0.51, 16.74], [6.66, 2.56, 16.94], [8.84, 0.55, 19.73], [6.67, 7.24, 20.03], [6.66, 2.63, 19.94], [8.87, 4.61, 20.22], [6.66, 2.72, 23.62], [4.55, 9.32, 22.98], [4.21, 4.63, 23.35], [6.66, 6.49, 23.75], [3.69, 4.64, 36.3], [2.21, 6.99, 35.54], [2.21, 4.64, 33.95], [0.74, 6.99, 33.18], [3.7, 4.63, 31.47], [2.22, 6.98, 30.66], [2.22, 4.63, 28.96], [0.78, 7.0, 28.17], [3.71, 4.61, 26.46], [2.22, 6.99, 25.58], [3.69, 9.34, 36.3], [2.21, 2.28, 35.54], [2.21, 9.34, 33.95], [0.74, 2.29, 33.18], [3.7, 9.34, 31.47], [2.22, 2.28, 30.66], [2.22, 9.34, 29.02], [0.78, 2.26, 28.15], [3.65, 9.34, 26.6], [2.22, 2.27, 25.54], [6.65, 4.64, 36.3], [5.17, 6.99, 35.54], [5.18, 4.64, 33.95], [3.7, 6.99, 33.18], [6.66, 4.63, 31.47], [5.18, 6.98, 30.66], [5.17, 4.63, 28.88], [3.66, 7.0, 28.17], [6.66, 4.64, 26.06], [5.13, 7.0, 25.8], [6.65, 9.34, 36.3], [5.17, 2.28, 35.54], [5.18, 9.34, 33.95], [3.7, 2.29, 33.18], [6.66, 9.34, 31.47], [5.18, 2.28, 30.66], [5.2, 9.34, 28.96], [3.66, 2.26, 28.15], [6.66, 9.33, 26.62], [5.15, 2.26, 25.76], [0.73, 4.64, 36.3], [8.14, 6.99, 35.54], [8.14, 4.64, 33.95], [6.66, 6.99, 33.18], [0.74, 4.63, 31.47], [8.14, 6.98, 30.66], [8.15, 4.63, 28.88], [6.66, 6.93, 28.12], [0.73, 4.61, 26.46], [8.19, 7.0, 25.8], [0.73, 9.34, 36.3], [8.14, 2.28, 35.54], [8.14, 9.34, 33.95], [6.66, 2.29, 33.18], [0.74, 9.34, 31.47], [8.14, 2.28, 30.66], [8.13, 9.34, 28.96], [6.66, 2.33, 28.1], [0.79, 9.34, 26.6], [8.17, 2.26, 25.77]], "largest_force_eV_per_A": 0.036}, "run_times": ["structure search with the learned potential PET-MAD and D3 (108 atoms): 163 s on 16 vCPUs (Intel Xeon).", "r²SCAN+rVV10 potentials and edges of a bulk crystal in our DFT code (4 atoms): 5 s on 16 vCPUs (AMD EPYC).", "HSE06 band edges of a bulk crystal in our DFT code (4 atoms): 10 s on 16 vCPUs (AMD EPYC).", "r²SCAN+rVV10 relaxation of a slab in our DFT code, 3 runs (48 to 108 atoms): 41 to 593 s each on 16 vCPUs (AMD EPYC, Intel Xeon).", "r²SCAN+rVV10 single point of a slab in our DFT code, 3 runs (48 to 108 atoms): 45 to 286 s each on 16 vCPUs (AMD EPYC)."]}